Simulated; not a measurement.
{"material": "P-3m1 ZrTe₂(0001) on I-42d SiO₂(001)", "family": "metals on semiconductors and insulators", "design": {"substrate": "SiO2 I-42d", "film": "ZrTe2", "fit": 1}, "method": "One abrupt interface between two stoichiometric slabs in vacuum, at 0 K, with the film strained to the substrate. Indices are on the axes of each space group's standard setting. Each crystal was relaxed beforehand in r²SCAN+rVV10 in VASP. The learned potential PET-MAD ranked its faces and endings, and with D3 chose the arrangement, and but for magnetic metals and some other magnets set the film's thinning and inner displacements and each slab's far face, which DFT holds as they are. r²SCAN+rVV10 in our DFT code (PAW, 480 eV, dipole correction) relaxed up to 6 Å on each side of the interface, and the same atoms of each slab alone, for up to three pairs of endings. The values are those of the pair with the highest work of separation less the cost of its two cuts, which is the potential's less what the bare slabs gain in DFT. Band edges are those of the unstrained bulk crystals in HSE06, plus any spin–orbit shift from r²SCAN in VASP, lined up by the atoms' potentials in each slab's middle, and followed to the interface along any field there.", "check_against_measurements": {"summary": "The barriers were compared with published measurements on 249 pairs, whatever face was measured and with a pair's two barriers related by its measured gap, and were 0.45 eV off for electrons and 0.53 for holes (root mean square), with the largest misses on wide gaps. Their differences between two substrates under one metal beat predicting none, though for electrons only narrowly without the gaps of over 5 eV, but those between two metals on one substrate didn't: they were 0.44 eV off against 0.38, though 70% of those measured at 0.2 eV or more had the right sign. The works were compared with those of 62 pairs, mostly from liquid drops on ceramics or glass and then raised by 28% (the median by which the solid metals' calculated surface energies exceed their liquids' measured surface tensions), and were 0.76 J/m² too high on average, most of all on nitrides, SiC and diamond, and their differences were worse than predicting none (1.04 against 0.54 J/m²). The dipole is unchecked. Where two metals' barriers were calculated to differ by 0.65 eV or more, the measured difference was typically a third of that, so a ranking of metals is the calculation's, and may not hold in real contacts. The 25 electron barriers that were calculated at 0.6 eV or less, with 1.5 eV or more for holes, were 0.5 eV too low on average. About a fifth of the library was added after this comparison: most of its magnets, ordered alloys and semimetals, every crystal of over 24 atoms, and those with Pr, Nd or a noble gas. Eleven electron barriers with those metals, seven of them Cr's, were then 0.77 eV off, or 0.43 without Cr on BN, which was 2.2 eV too low. Three more were stopped unfinished.", "properties": {"electron barrier": {"bar": "missed, with an error in a change of substrate of 0.63 eV, against a bar of 0.40 and 1.31 for predicting no change", "least_change_taken_as_resolved": "0.65 eV"}, "hole barrier": {"bar": "missed, with an error in a change of substrate of 0.80 eV, against a bar of 0.40 and 1.71 for predicting no change", "least_change_taken_as_resolved": "0.8 eV"}}, "failed": {"a barrier's change between two metals on one substrate": "an error of 0.44 eV, against a bar of 0.40 and 0.38 for predicting no change", "work of separation": "an error in a change of 1.04 J/m², against a bar of 0.45 and 0.54 for predicting no change"}}, "known_limit": "Against measurements of liquid metals on crystals with a gap, this method's works of separation did worse than predicting no change. They are those of ideal, clean faces, and can be many times the measured ones, above all on diamond, SiC and nitrides. Our DFT code often warns that a k-mesh, which is shifted off Γ, lacks the crystal's symmetry. For 107 bulk crystals with that warning, the HSE06 gaps were within 0.1 eV of VASP's. Its effect on the slabs is untested.", "warnings": ["Nothing tests how far the two crystals would react in time, or whether this interface could be grown. Other faces, endings or oxygen contents can give very different values."], "caution": "Some of these results are doubtful; see the notes after them.", "substrate": {"formula": "SiO2", "space_group": "I-42d", "lattice_lengths_A": [4.886, 4.886, 7.298], "face": "(001)", "cells_in_the_ending": 1, "outer_planes_before_relaxing": "O, Si at 0.9 Å, O₂ at 1.8 Å, Si at 2.7 Å (the cut goes through a plane of O₂, and leaves it partly filled, with O)", "on_the_relaxed_bare_face": "each element's outermost atom lies at a depth of 0.0 Å for O and 1.2 Å for Si", "hse06_gap_eV": 7.83, "r2scan_rvv10_gap_without_spin_orbit_coupling_eV": 6.53, "spin_orbit_coupling_included": false, "bare_ionisation_energy_eV": 11.35, "bare_electron_affinity_eV": 3.53}, "film": {"formula": "ZrTe2", "space_group": "P-3m1", "lattice_lengths_A": [3.989, 3.989, 6.779], "face": "(0001)", "cells_in_the_ending": 1, "outer_planes_before_relaxing": "Te, Zr at 1.8 Å", "on_the_relaxed_bare_face": "each element's outermost atom lies at a depth of 0.0 Å for Te and 1.7 Å for Zr", "note": "The lattice lengths are the unstrained crystal's, and the bare levels the strained film's.", "bare_work_function_eV": 5.05}, "fit": "5 cells of ZrTe₂(0001) on 3 of SiO₂(001), with [1-100] along [110], in 71.6 Å² and 120 atoms; the film is strained by +3.9% and +0.0% in the plane and −2.2% along its normal", "values": {"electron_barrier_eV": 2.62, "hole_barrier_eV": 5.2, "work_of_separation_J_per_m2": 0.49, "shortest_distance_across_A": 2.04, "interface_dipole_eV": -1.1}, "standard_errors": {}, "definitions": {"electron_barrier_eV": "The substrate's conduction edge less the Fermi level.", "hole_barrier_eV": "The Fermi level less the substrate's valence edge.", "work_of_separation_J_per_m2": "The energy to part the interface into two relaxed slabs, with the film still strained.", "shortest_distance_across_A": "The shortest distance between an atom of the substrate and one of the film.", "interface_dipole_eV": "How far joining raises the film's levels against the substrate's, from where a common vacuum level puts them."}, "search": ["the learned potential PET-MAD, with D3's dispersion, relaxed 32 placings, and has a work of separation of 0.62 J/m² for this one", "SiO₂ ends, before relaxing and in one cell of its face, in O, Si at 0.9 Å, O₂ at 1.8 Å, Si at 2.7 Å (the cut goes through a plane of O₂, and leaves it partly filled, with O)", "ZrTe₂ ends, before relaxing and in one cell of its face, in Te, Zr at 1.8 Å"], "other_endings": [], "bonding": "shortest distance across 2.04 Å (Te–O, the film's atom first); contacts within 1.17 times their covalent radii and 0.7 Å of both atoms' shortest: Te–O 1.4 per nm² at 2.04 Å, Te–Si 1.4 per nm² at 2.57 Å", "structure": {"cell_A": [[4.886, 4.886, 0.0], [-9.771, 4.886, 0.0], [0.0, 0.0, 43.2]], "symbols": "O Si O O Si O O Si O O Si O O Si O O Si O O Si O O Si O O Si O O Si O O Si O O Si O O Si O O Si O O Si O O Si O O Si O O Si O O Si O O Si O O Si O O Si O O Si O O Si O O Si O O Si O O Si O O Si O O Si O O Si O Te Zr Te Te Zr Te Te Zr Te Te Zr Te Te Zr Te Te Zr Te Te Zr Te Te Zr Te Te Zr Te Te Zr Te", "substrate_atoms": 90, "positions_from_the_learned_potential_A": [[-2.71, 8.05, 6.74], [-7.09, 4.27, 7.63], [-5.57, 4.53, 8.04], [-3.1, 5.3, 8.49], [-4.55, 5.08, 9.17], [-0.26, 6.45, 9.78], [-4.33, 8.88, 10.34], [-4.83, 7.49, 10.97], [-3.69, 6.84, 11.9], [-1.26, 7.82, 11.84], [-2.44, 7.33, 12.81], [-2.97, 8.55, 13.72], [-1.92, 6.11, 13.72], [-7.33, 4.89, 14.63], [-6.11, 4.36, 15.54], [-3.66, 5.41, 15.54], [-4.89, 4.89, 16.46], [-0.53, 6.11, 17.37], [-4.36, 8.55, 17.37], [-4.89, 7.33, 18.28], [-3.67, 6.7, 19.14], [-1.23, 7.78, 19.25], [-2.52, 7.3, 20.08], [-3.17, 8.56, 20.85], [-2.12, 6.21, 21.21], [-7.57, 4.93, 21.71], [-6.64, 4.42, 22.94], [-4.15, 5.22, 22.7], [-5.12, 4.03, 23.19], [-9.17, 5.32, 24.85], [2.18, 3.16, 6.74], [2.69, 4.27, 7.63], [4.2, 4.53, 8.04], [-7.98, 5.3, 8.49], [-9.44, 5.08, 9.17], [-5.14, 6.45, 9.78], [0.55, 4.0, 10.34], [0.06, 2.61, 10.97], [1.2, 1.95, 11.9], [-6.14, 7.82, 11.84], [-7.33, 7.33, 12.81], [1.92, 3.66, 13.72], [-6.8, 6.11, 13.72], [2.44, 4.89, 14.63], [3.66, 4.36, 15.54], [-8.55, 5.41, 15.54], [0.0, 0.0, 16.46], [-5.41, 6.11, 17.37], [0.53, 3.66, 17.37], [0.0, 2.44, 18.28], [1.23, 2.03, 19.25], [-6.07, 7.91, 19.18], [-7.23, 7.3, 20.11], [2.31, 3.46, 21.3], [-6.7, 5.93, 20.8], [2.33, 4.85, 22.1], [3.43, 4.96, 23.28], [-8.87, 5.68, 22.27], [-0.11, 0.97, 23.51], [-0.4, 2.57, 23.6], [-2.71, 3.16, 6.74], [-2.2, 4.27, 7.63], [-0.68, 4.53, 8.04], [1.79, 5.3, 8.49], [0.33, 5.08, 9.17], [-0.26, 1.56, 9.78], [-4.33, 4.0, 10.34], [-4.83, 2.61, 10.97], [-3.69, 1.95, 11.9], [-1.26, 2.93, 11.84], [-2.44, 2.44, 12.81], [-2.97, 3.66, 13.72], [-1.92, 1.22, 13.72], [-2.44, 4.89, 14.63], [-1.22, 4.36, 15.54], [1.22, 5.41, 15.54], [-0.0, 4.89, 16.46], [-0.53, 1.22, 17.37], [-4.36, 3.66, 17.37], [0.0, 7.33, 18.28], [-3.68, 1.99, 19.23], [-1.2, 2.88, 19.27], [-2.46, 2.44, 20.17], [-2.8, 3.68, 21.14], [-2.18, 1.17, 21.11], [-2.65, 4.98, 22.08], [-1.67, 4.79, 23.36], [0.87, 4.87, 22.8], [-0.23, 4.16, 23.72], [-4.66, 2.68, 23.72], [2.25, 6.02, 36.46], [2.92, 3.74, 34.73], [-0.32, 0.51, 33.0], [2.38, 5.95, 29.42], [3.0, 3.41, 27.97], [-0.3, 0.59, 26.66], [-5.56, 4.06, 36.46], [-0.01, 6.67, 34.73], [-3.25, 3.44, 33.0], [-5.42, 4.11, 29.86], [-0.0, 6.9, 27.98], [-3.21, 3.57, 26.26], [-1.65, 5.04, 36.46], [-0.99, 2.77, 34.73], [0.66, 4.42, 33.0], [-1.57, 5.21, 29.81], [-1.04, 3.11, 28.03], [0.65, 4.57, 26.13], [1.28, 2.11, 36.46], [-7.83, 4.72, 34.73], [-6.18, 6.37, 33.0], [1.25, 2.15, 29.75], [-7.67, 4.66, 28.18], [-6.13, 6.25, 26.2], [-4.59, 7.97, 36.46], [-3.92, 5.7, 34.73], [-2.27, 7.35, 33.0], [-4.58, 7.97, 29.8], [-3.83, 5.77, 28.03], [-2.27, 7.46, 26.26]], "relaxed_positions_A": [[-2.71, 8.05, 6.74], [-7.09, 4.27, 7.63], [-5.57, 4.53, 8.04], [-3.1, 5.3, 8.49], [-4.55, 5.08, 9.17], [-0.26, 6.45, 9.78], [-4.33, 8.88, 10.34], [-4.83, 7.49, 10.97], [-3.69, 6.84, 11.9], [-1.26, 7.82, 11.84], [-2.44, 7.33, 12.81], [-2.97, 8.55, 13.72], [-1.92, 6.11, 13.72], [-7.33, 4.89, 14.63], [-6.11, 4.36, 15.54], [-3.66, 5.41, 15.54], [-4.89, 4.89, 16.46], [-0.53, 6.11, 17.37], [-4.36, 8.55, 17.37], [-4.89, 7.33, 18.28], [-3.66, 6.7, 19.12], [-1.24, 7.78, 19.23], [-2.51, 7.29, 20.08], [-3.17, 8.55, 20.85], [-2.1, 6.19, 21.18], [-7.57, 4.92, 21.72], [-6.62, 4.42, 22.93], [-4.14, 5.23, 22.68], [-5.1, 4.03, 23.18], [-9.17, 5.36, 24.84], [2.18, 3.16, 6.74], [2.69, 4.27, 7.63], [4.2, 4.53, 8.04], [-7.98, 5.3, 8.49], [-9.44, 5.08, 9.17], [-5.14, 6.45, 9.78], [0.55, 4.0, 10.34], [0.06, 2.61, 10.97], [1.2, 1.95, 11.9], [-6.14, 7.82, 11.84], [-7.33, 7.33, 12.81], [1.92, 3.66, 13.72], [-6.8, 6.11, 13.72], [2.44, 4.89, 14.63], [3.66, 4.36, 15.54], [-8.55, 5.41, 15.54], [0.0, 0.0, 16.46], [-5.41, 6.11, 17.37], [0.53, 3.66, 17.37], [0.0, 2.44, 18.28], [1.24, 2.04, 19.24], [-6.08, 7.9, 19.17], [-7.22, 7.29, 20.12], [2.33, 3.44, 21.31], [-6.7, 5.9, 20.77], [2.33, 4.84, 22.1], [3.44, 4.98, 23.27], [-8.86, 5.67, 22.26], [-0.1, 0.99, 23.51], [-0.41, 2.58, 23.53], [-2.71, 3.16, 6.74], [-2.2, 4.27, 7.63], [-0.68, 4.53, 8.04], [1.79, 5.3, 8.49], [0.33, 5.08, 9.17], [-0.26, 1.56, 9.78], [-4.33, 4.0, 10.34], [-4.83, 2.61, 10.97], [-3.69, 1.95, 11.9], [-1.26, 2.93, 11.84], [-2.44, 2.44, 12.81], [-2.97, 3.66, 13.72], [-1.92, 1.22, 13.72], [-2.44, 4.89, 14.63], [-1.22, 4.36, 15.54], [1.22, 5.41, 15.54], [0.0, 4.89, 16.46], [-0.53, 1.22, 17.37], [-4.36, 3.66, 17.37], [0.0, 7.33, 18.28], [-3.68, 2.0, 19.23], [-1.21, 2.88, 19.25], [-2.45, 2.43, 20.18], [-2.77, 3.67, 21.15], [-2.17, 1.13, 21.07], [-2.63, 4.97, 22.09], [-1.65, 4.81, 23.36], [0.86, 4.86, 22.77], [-0.22, 4.17, 23.74], [-4.62, 2.65, 23.59], [2.27, 6.01, 36.42], [2.93, 3.74, 34.69], [-0.3, 0.5, 32.97], [2.35, 5.93, 29.4], [2.99, 3.39, 27.96], [-0.26, 0.57, 26.69], [-5.55, 4.06, 36.42], [0.0, 6.67, 34.69], [-3.23, 3.44, 32.97], [-5.43, 4.08, 29.88], [-0.02, 6.91, 27.97], [-3.21, 3.56, 26.23], [-1.64, 5.03, 36.42], [-0.97, 2.76, 34.69], [0.67, 4.41, 32.97], [-1.59, 5.2, 29.82], [-1.07, 3.11, 28.04], [0.63, 4.54, 26.13], [1.29, 2.1, 36.42], [-7.81, 4.71, 34.69], [-6.17, 6.37, 32.97], [1.24, 2.13, 29.72], [-7.63, 4.63, 28.15], [-6.11, 6.24, 26.16], [-4.57, 7.96, 36.42], [-3.91, 5.69, 34.69], [-2.26, 7.34, 32.97], [-4.58, 7.96, 29.79], [-3.86, 5.76, 28.04], [-2.27, 7.43, 26.23]], "largest_force_eV_per_A": 0.071}, "notes_on_the_results": {"warnings": ["Alone, the slab of SiO₂ has states deep in its gap, as a face that isn't fully reconstructed does. Its bare levels, the dipole and the work may therefore be far from a real surface's, and so may the line-up where the crystals hardly bond.", "ZrTe₂ has few states at its Fermi level, which its faces, strain or doping can therefore move, and it's calculated without spin–orbit coupling.", "The joined cell has rearranged, moving an atom of O in SiO₂ by 1.8 Å, and another search could end elsewhere.", "Alone, the slab of SiO₂ has rearranged, moving an atom of O by 1.7 Å, much as in the joined cell. Its bare levels are that slab's, and the work is measured against it."]}, "run_times": ["structure search with the learned potential PET-MAD and D3 (120 atoms): 300 s on 16 vCPUs (AMD EPYC).", "r²SCAN+rVV10 potentials and edges of a bulk crystal in our DFT code (6 atoms): 6 s on 16 vCPUs (AMD EPYC).", "HSE06 band edges of a bulk crystal in our DFT code (6 atoms): 8 s on 16 vCPUs (AMD EPYC).", "r²SCAN+rVV10 relaxation of a slab in our DFT code, 3 runs (30 to 120 atoms): 39 to 349 s each on 16 vCPUs (Intel Xeon).", "r²SCAN+rVV10 single point of a slab in our DFT code (120 atoms): 303 s on 60 vCPUs (Intel Xeon).", "r²SCAN+rVV10 single point of a slab in our DFT code, 2 runs (30 to 90 atoms): 81 to 302 s each on 16 vCPUs (Intel Xeon)."]}